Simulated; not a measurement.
{"formula": "Gd3BiO7", "space_group": "P-1", "property": "effective masses", "method": {"name": "r²SCAN without spin–orbit coupling or phonons, as the bare bands' conductivity masses, averaged over each edge's carriers at 300 K", "program": "The DFT code and BoltzTraP2 26.3.1", "known_error": "We have no test on magnets or on bands as narrow as its holes', whose masses depend strongly on the functional, and whose real carriers often hop as small polarons."}, "notes": ["A carrier's mass is the harmonic mean over directions.", "The distance to the next band is the least at one k-point, among the states within 0.1 eV of the edge.", "The moments are held in their order, which a real crystal may have lost at 300 K. Another order, even of nearly the same energy, can halve or double a heavy mass.", "Coordinates of k are in the reciprocal axes of the conventional cell.", "The remaining notes are on the crystal's structure and ground state.", "The gap in r²SCAN is typically 20 to 30% too narrow, by our tests.", "r²SCAN can choose the wrong magnetic order, or give one to a crystal that really has none."], "caution": "The crystal's structure or ground state is in some doubt; see the notes after the results.", "values": {"electron_mass_mₑ": 0.85, "electron_masses_by_direction_mₑ": {"at 32° from b": 0.72, "at 28° from a": 0.86, "at 42° from the normal to the ac plane": 1.0}, "electron_density_of_states_mass_mₑ": 0.8, "effective_density_of_conduction_states_at_300_K_per_cm3": 1.8e+19, "conduction_bottom_at": "Γ", "distance_to_the_next_conduction_band_of_its_spin_eV": 0.91, "hole_mass_mₑ": 5.3, "hole_masses_by_direction_mₑ": {"at 2° from b": 3.2, "normal to the bc plane": 5.6, "at 4° from the normal to the ab plane": 14}, "hole_density_of_states_mass_mₑ": 5.9, "effective_density_of_valence_states_at_300_K_per_cm3": 3.6e+20, "valence_top_at": "near k = (−0.48, 0.1, 0.38)", "distance_to_the_next_valence_band_of_its_spin_eV": 0.06}, "structure": {"cell": {"a": 6.574, "b": 6.568, "c": 7.737, "alpha": 73.08, "beta": 89.76, "gamma": 81.45}, "sites": [["Gd", "2i", 0.2626, 0.4791, 0.3855], ["Gd", "2i", 0.269, 0.4638, 0.8825], ["Gd", "2i", 0.4616, 0.9953, 0.252], ["Bi", "1a", 0, 0, 0], ["Bi", "1b", 0, 0, 0.5], ["O", "2i", 0.0691, 0.6571, 0.619], ["O", "2i", 0.0745, 0.6729, 0.0391], ["O", "2i", 0.1161, 0.9063, 0.2742], ["O", "2i", 0.294, 0.0714, 0.514], ["O", "2i", 0.2974, 0.0744, 0.9522], ["O", "2i", 0.4427, 0.3541, 0.1672], ["O", "2i", 0.4532, 0.3631, 0.6545]], "relaxed_in": "r²SCAN", "starting_structure": "a guess, made by putting other elements into another crystal's structure, and relaxing or resizing it with learned potentials"}, "ground_state": {"method": "r²SCAN", "program": "dft", "energy_above_hull_meV_per_atom": 0, "magnetic_order": "antiferromagnetic", "kind_of_order_is_decided_in_this_method": false}, "notes_on_the_results": {"notes": ["The remaining notes are on the crystal's structure and ground state.", "An estimate puts this formula's other structure higher. It rests on a stored DFT result in the DFT code's r²SCAN+rVV10, shifted by a fit to the scale of the DFT code's r²SCAN. Only the shift depends on a structure that a learned potential relaxed.", "The magnetic order is undecided, since the lowest states are too close to rank with confidence."]}, "run_times": {"this_property": ["r²SCAN single point with band energies, 6 runs (22 atoms, 140 k-points, spin-polarised): from 59 s (bands at 1 k-point) to 2.7 min (bands at 320 k-points) on 16 vCPUs (AMD EPYC), summing to 12 min.", "BoltzTraP2, band interpolation and Boltzmann transport (22 atoms, 10 bands, 496 irreducible k-points): 12 s on 4 vCPUs (AMD EPYC).", "Together these used 3.1 vCPU-hours."]}}